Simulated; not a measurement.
{"series": "Adsorption of fluorinating gases on amorphous Al₂O₃ with 7.2 OH per nm²", "what_changes": "the gas", "about": "These values are gathered from the members' own records, and the series may have further members that aren't given here. A pair of members is compared in the methods that have both. The methods disagree on it if two put it in opposite orders, each by more than any stated margin, and it's otherwise too close to tell if one is within that margin. Signs are counted likewise. A percentage is null where the mean size is within the margin. Agreement between methods doesn't show that they're right.", "quantities": [{"quantity": "adsorption energy, in eV", "methods_and_checks": ["Plane-wave PAW DFT, with one adsorbate in a periodic slab's cell. A learned potential proposed the poses, r²SCAN+rVV10 relaxed the best, and the other functionals took its lowest structure, which they relaxed again on metals and left as it was elsewhere, so another form may be lower in them. Each value is for the lowest structure found in which the adsorbate stays whole, counted from the clean slab and the free adsorbate, and is negative for binding. A member that reacted in every start, or in effect in its lowest structure, is missing. Reactions weren't searched for and no barrier was calculated, so a member with no remark on a lower product may be only metastable too. Members can also differ in their cell, as each one's coverage shows, and unlike surfaces in their slab's thickness and in how fully they're ended."], "members": [{"member": "HF", "note": "0.9 per nm²; hydrogen-bonded; counted from a metastable form of the clean slab; the search also met a lower product of a reaction, at -1.10 eV in r²SCAN+rVV10; its class is unchecked against measurements", "r²SCAN+rVV10": -0.94, "rev-vdW-DF2": -0.89, "RPBE-D3": -0.82, "HSE06-D3": -0.86, "ωB97M-V": -0.8}, {"member": "F2", "note": "0.9 per nm²; F partly bonded to the surface's O at 1.89 Å, hydrogen-bonded; counted from a metastable form of the clean slab; the search also met a lower product of a reaction, at -4.08 eV in r²SCAN+rVV10; its class is unchecked against measurements", "r²SCAN+rVV10": -0.62, "rev-vdW-DF2": -0.79, "RPBE-D3": -0.67, "HSE06-D3": -0.03, "ωB97M-V": 0.27}, {"member": "NF3", "note": "0.9 per nm²; N partly bonded to the surface's Al at 2.42 Å; counted from a metastable form of the clean slab; its class is unchecked against measurements", "r²SCAN+rVV10": -0.4, "rev-vdW-DF2": -0.27, "RPBE-D3": -0.17, "HSE06-D3": -0.29, "ωB97M-V": -0.39}, {"member": "SF4", "note": "0.9 per nm²; F bonded to the surface's Al at 1.83 Å, with 1 S–F bond much stretched; counted from a metastable form of the clean slab; the search also met a lower product of a reaction, at -2.91 eV in r²SCAN+rVV10; its class is unchecked against measurements; its own record has a doubt", "r²SCAN+rVV10": -0.94, "rev-vdW-DF2": -0.78, "RPBE-D3": -0.71, "HSE06-D3": -0.68, "ωB97M-V": -0.91}, {"member": "SF6", "note": "0.9 per nm²; no bond to the surface, with 1 O–H bond of the slab opened, reaching below the outermost atoms; counted from a metastable form of the clean slab; its class is unchecked against measurements", "r²SCAN+rVV10": -0.42, "rev-vdW-DF2": -0.28, "RPBE-D3": -0.31, "HSE06-D3": -0.39, "ωB97M-V": -0.42}, {"member": "ClF3", "note": "0.9 per nm²; F bonded to the surface's Al at 2.12 Å, reaching below the outermost atoms; counted from a metastable form of the clean slab; the search also met a lower product of a reaction, at -2.61 eV in r²SCAN+rVV10; its class is unchecked against measurements", "r²SCAN+rVV10": -1.27, "rev-vdW-DF2": -1.18, "RPBE-D3": -0.98, "HSE06-D3": -0.88, "ωB97M-V": -0.9}, {"member": "XeF2", "note": "0.9 per nm²; F bonded to the surface's Al at 1.94 Å; counted from a metastable form of the clean slab; the search also met a lower product of a reaction, at -1.98 eV in r²SCAN+rVV10; its class is unchecked against measurements", "r²SCAN+rVV10": -0.92, "rev-vdW-DF2": -0.76, "RPBE-D3": -0.68, "HSE06-D3": -0.81, "ωB97M-V": -0.97}], "agreement": {"margin": 0.05, "all methods": {"on_each_member's_sign": {"agree": 6, "disagree": 1}, "on_each_pair's_order": {"agree": 10, "disagree": 5, "too_close_to_tell": 6}}, "rev-vdW-DF2 against r²SCAN+rVV10": {"on_each_member's_sign": {"agree": 7, "disagree": 0}, "on_each_pair's_order": {"agree": 15, "disagree": 0, "too_close_to_tell": 6}, "mean_difference": 0.08, "mean_absolute_difference_as_percent_of_the_mean_size": 16.3, "mean_absolute_difference_in_changes_between_members_as_percent_of_their_mean_size": 31.7}, "RPBE-D3 against r²SCAN+rVV10": {"on_each_member's_sign": {"agree": 7, "disagree": 0}, "on_each_pair's_order": {"agree": 15, "disagree": 0, "too_close_to_tell": 6}, "mean_difference": 0.167, "mean_absolute_difference_as_percent_of_the_mean_size": 23.0, "mean_absolute_difference_in_changes_between_members_as_percent_of_their_mean_size": 35.0}, "HSE06-D3 against r²SCAN+rVV10": {"on_each_member's_sign": {"agree": 6, "disagree": 0, "too_close_to_tell": 1}, "on_each_pair's_order": {"agree": 14, "disagree": 2, "too_close_to_tell": 5}, "mean_difference": 0.224, "mean_absolute_difference_as_percent_of_the_mean_size": 28.5, "mean_absolute_difference_in_changes_between_members_as_percent_of_their_mean_size": 61.7}, "ωB97M-V against r²SCAN+rVV10": {"on_each_member's_sign": {"agree": 6, "disagree": 1}, "on_each_pair's_order": {"agree": 13, "disagree": 3, "too_close_to_tell": 5}, "mean_difference": 0.199, "mean_absolute_difference_as_percent_of_the_mean_size": 27.0, "mean_absolute_difference_in_changes_between_members_as_percent_of_their_mean_size": 92.9}}}]}